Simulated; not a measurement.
{"series": "Adsorption of the hydrides of C, N, O and F on Si(110), with one H on each top Si atom", "what_changes": "the element", "about": "These values are gathered from the members' own records, and the series may have further members that aren't given here. A pair of members is compared in the methods that have both. The methods disagree on it if two put it in opposite orders, each by more than any stated margin, and it's otherwise too close to tell if one is within that margin. Signs are counted likewise. A percentage is null where the mean size is within the margin. Agreement between methods doesn't show that they're right.", "quantities": [{"quantity": "adsorption energy, in eV", "methods_and_checks": ["Plane-wave PAW DFT, with one adsorbate in a periodic slab's cell. A learned potential proposed the poses, r²SCAN+rVV10 relaxed the best, and the other functionals took its lowest structure, which they relaxed again on metals and left as it was elsewhere, so another form may be lower in them. Each value is for the lowest structure found in which the adsorbate stays whole, counted from the clean slab and the free adsorbate, and is negative for binding. A member that reacted in every start, or in effect in its lowest structure, is missing. Reactions weren't searched for and no barrier was calculated, so a member with no remark on a lower product may be only metastable too. Members can also differ in their cell, as each one's coverage shows, and unlike surfaces in their slab's thickness and in how fully they're ended."], "members": [{"member": "CH4", "note": "0.8 per nm²; no bond to the surface; its class is unchecked against measurements", "r²SCAN+rVV10": -0.1, "rev-vdW-DF2": -0.1, "RPBE-D3": -0.11, "HSE06-D3": -0.12, "ωB97M-V": -0.12}, {"member": "NH3", "note": "0.8 per nm²; no bond to the surface; its class is unchecked against measurements", "r²SCAN+rVV10": -0.16, "rev-vdW-DF2": -0.15, "RPBE-D3": -0.14, "HSE06-D3": -0.16, "ωB97M-V": -0.18}, {"member": "H2O", "note": "0.8 per nm²; no bond to the surface; its class is unchecked against measurements", "r²SCAN+rVV10": -0.14, "rev-vdW-DF2": -0.12, "RPBE-D3": -0.12, "HSE06-D3": -0.12, "ωB97M-V": -0.14}, {"member": "HF", "note": "0.8 per nm²; no bond to the surface; its class is unchecked against measurements", "r²SCAN+rVV10": -0.15, "rev-vdW-DF2": -0.13, "RPBE-D3": -0.12, "HSE06-D3": -0.13, "ωB97M-V": -0.12}], "agreement": {"margin": 0.05, "all methods": {"on_each_member's_sign": {"agree": 4, "disagree": 0}, "on_each_pair's_order": {"agree": 0, "disagree": 0, "too_close_to_tell": 6}}, "rev-vdW-DF2 against r²SCAN+rVV10": {"on_each_member's_sign": {"agree": 4, "disagree": 0}, "on_each_pair's_order": {"agree": 0, "disagree": 0, "too_close_to_tell": 6}, "mean_difference": 0.0125, "mean_absolute_difference_as_percent_of_the_mean_size": 9.1, "mean_absolute_difference_in_changes_between_members_as_percent_of_their_mean_size": null}, "RPBE-D3 against r²SCAN+rVV10": {"on_each_member's_sign": {"agree": 4, "disagree": 0}, "on_each_pair's_order": {"agree": 0, "disagree": 0, "too_close_to_tell": 6}, "mean_difference": 0.015, "mean_absolute_difference_as_percent_of_the_mean_size": 14.5, "mean_absolute_difference_in_changes_between_members_as_percent_of_their_mean_size": null}, "HSE06-D3 against r²SCAN+rVV10": {"on_each_member's_sign": {"agree": 4, "disagree": 0}, "on_each_pair's_order": {"agree": 0, "disagree": 0, "too_close_to_tell": 6}, "mean_difference": 0.005, "mean_absolute_difference_as_percent_of_the_mean_size": 10.9, "mean_absolute_difference_in_changes_between_members_as_percent_of_their_mean_size": null}, "ωB97M-V against r²SCAN+rVV10": {"on_each_member's_sign": {"agree": 4, "disagree": 0}, "on_each_pair's_order": {"agree": 1, "disagree": 0, "too_close_to_tell": 5}, "mean_difference": -0.0025, "mean_absolute_difference_as_percent_of_the_mean_size": 12.7, "mean_absolute_difference_in_changes_between_members_as_percent_of_their_mean_size": null}}}]}